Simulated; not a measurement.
{"formula": "Sc4MgGe4", "space_group": "Pnma", "property": "orbital make-up of the electronic states", "method": {"name": "r²SCAN, with Löwdin's projections of the states", "program": "our DFT code", "known_error": "In our tests on 61 crystals, our DFT code and VASP agreed within 0.05 eV on a centre and 1 point on a share nine times in ten, but another choice of orbitals often changes a share by 10 to 60% of itself, and typically moves a centre by 0.1 eV, or by 0.3 for an early metal's d and 0.7 for a metal's p."}, "notes": ["Our DFT code projects the states on free atoms' orbitals, made orthogonal by Löwdin's method, and our own script averages over energy, so counts and shares are approximate.", "A shell's centre is the mean energy of the middle 80% of its filled states, over all its element's atoms, and its marks are the means around their 10% and 90% points. Its count includes its share of the bonds, so a formally empty shell has one too.", "Energies are from the Fermi level, and states are counted down to −17 eV. A shell may have gaps between its marks, so its centre is a mean and needn't be a level. Weight in a distant band can pull a mark far out, and the centre too.", "Densities of states are of both spins, and are converged to about 5%, except beside narrow peaks and in dips. Those at the Fermi level are averaged over about 0.1 eV, so beside a steep edge they take in its tail.", "The rest of the states lies in shells that aren't named, such as most elements' outer s, or in no orbital, as between the atoms. Most metals' empty p shells aren't projected on, so their neighbours' counts and shares take in part of that weight.", "The d shell of Sc is wide enough to take in part of the neighbours' states, so its weight in the filled states and at the Fermi level can be too high."], "structure": {"cell": {"a": 6.83, "b": 13.877, "c": 7.304}, "sites": [["Sc", "8d", 0.0059, 0.093, 0.1813], ["Sc", "8d", 0.164, 0.1249, 0.6754], ["Mg", "4c", 0.3347, 0.25, 0.01], ["Ge", "4c", 0.2064, 0.25, 0.3608], ["Ge", "4c", 0.4658, 0.25, 0.6025], ["Ge", "8d", 0.1779, 0.5357, 0.4633]], "relaxed_in": "r²SCAN", "starting_structure": "a guess, made by putting other elements into another crystal's structure, and relaxing or resizing it with learned potentials"}, "values": {"filled_shells": {"Sc 3d": {"electrons_per_atom": 1.9, "centre_eV": -2.03, "lower_mark_eV": -6.3, "upper_mark_eV": -0.3}, "Ge 4s": {"electrons_per_atom": 1.4, "centre_eV": -8.99, "lower_mark_eV": -10.7, "upper_mark_eV": -5.8}, "Ge 4p": {"electrons_per_atom": 3.4, "centre_eV": -2.88, "lower_mark_eV": -5.6, "upper_mark_eV": -1.2}}, "states_at_the_fermi_level_per_eV_per_atom": 0.54, "mean_states_per_eV_per_atom_in_ranges_from_the_fermi_level": {"−1.5 to 0 eV": 0.38, "−0.3 to 0 eV": 0.47, "0 to 0.3 eV": 0.53, "0 to 1.5 eV": 0.62}, "shares_at_the_fermi_level_percent": {"Sc 3d": 74, "Ge 4p": 18, "Ge 4s": 1, "the rest": 7}, "states_at_the_fermi_level_per_eV_per_atom_of_its_element": {"Sc 3d": 0.9, "Ge 4s": 0.015, "Ge 4p": 0.22}}, "ground_state": {"method": "r²SCAN", "program": "our DFT code", "energy_above_hull_meV_per_atom": 0, "magnetic_order": "none"}, "notes_on_the_results": {"notes": ["Within 1.5 eV of the Fermi level the density of states, per eV and atom and averaged over about 0.1 eV, is highest (0.87) at +1.20 eV. Within 1.5 eV of the Fermi level it is lowest (0.11) at −0.65 eV."]}, "run_times": {"this_property": ["Our DFT code, r²SCAN single point with density of states (36 atoms, 75 k-points, 450-point k-mesh for the density of states): 3.9 min on 16 vCPUs (Intel Xeon)."]}}